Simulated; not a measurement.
{"reaction": "CrO2Cl2 + CH3OH → CrO(CH3O)(OH)Cl2", "what": "Addition in the gas: the H–CH3O bond of CH3OH adds across Cr=O, with CH3O going to Cr.", "about": "One reaction of two uncharged molecules in the gas. The first is a precursor for atomic layer or chemical vapour deposition, a fragment of one or the product of its earlier exchanges, and the other a co-reactant, etchant, by-product or radical that it may meet. Such reactions run where doses overlap, and are only analogues of those on a surface. The reaction was listed by rule, so the same pair may react faster in another way, and its molecules may never have been made. Each is taken as a monomer, though some, such as BH3 and many of Al's, dimerise. Formulas show which atoms are joined, and no multiple bonds.", "method": {"program": "PySCF 2.15.1, in Gaussian basis sets with density fitting. Elements beyond Kr have scalar-relativistic core potentials, and lighter ones no relativity.", "search": "The learned potential OrbMol-v2 searched each molecule's shapes, conformers and spins. It sought the path from random guesses with the bonds half made, and by drawing the free molecules together, and followed each saddle down on both sides. Isomers of one complex are taken to interconvert freely.", "structures": "The lowest few forms of each molecule and the lowest path's saddles were relaxed in ωB97X-D3(BJ), in def2-TZVP with def2-SVP on C and H. So were that path's intermediates, and the reactants' complex and the deepest one where the potential binds them by over 34 kJ/mol, in one whole spin. That functional also gave the harmonic vibrations (by finite differences), the dipoles, the Mayer bond orders and the Hirshfeld charges, whose free atoms are spherical, spin-restricted Hartree–Fock ones.", "energies": "Single points on those structures in def2-TZVPD, with no counterpoise correction. ωB97M-V is the main method, and each molecule has the spin that is lowest in it. Open shells are unrestricted, and so is a singlet saddle, pair's complex or molecule with a partly filled d shell, where ωB97X-D3(BJ) finds that lower. Those states were tested for stability only in that functional, from which the others start. The d⁰ molecules of Cr, Ru and Os were tested too, unless a doubt says otherwise, but are taken as open shells only where all four functionals prefer that by 8 kJ/mol or more, since exact exchange favours it. Other singlet molecules are restricted and untested. r²SCAN has no exact exchange, and usually puts barriers too low. Spin–orbit coupling is left out, but for the levels of free O, OH and halogen atoms, which are from separate first-order PBE0 runs in our DFT code.", "CCSD(T)": "On restricted Hartree–Fock orbitals with a frozen core, in def2-TZVPP, plus MP2's change on going to def2-QZVPP. It isn't extrapolated to a complete basis. Transition metals' outer s and p shells, and the d shells of Ga to Br and In to I, are correlated in these valence bases with no counterpoise correction, which overbinds their saddles and complexes (by up to 26 kJ/mol, or 39%, in a few tests in MP2).", "thermal_terms": "Ideal gases at 1 bar, of rigid rotors with unscaled harmonic vibrations, each in one conformer. The entropy of modes under about 100 cm⁻¹ is damped by Grimme's formula. All the methods share these terms.", "rates": "Transition-state theory from the free reactants over each saddle, with Eckart's tunnelling. That is in series with their meeting, as hard spheres 5 Å across, and with the products' parting, by detailed balance with such a meeting (or for a single product, with its falling apart at kT/h). They're forward rates, in the limit of high pressure, with any complex in a steady state. An error of 10 kJ/mol changes one eightfold at 300 °C. The shared entropies' error can be tenfold too, and isn't in the spread."}, "known_errors": ["Against measurements on small molecules, ωB97M-V missed three of our five marks. Its reaction enthalpies are off by 7 kJ/mol on average (8%) in 27 cases with no transition metal, which passed, and by 20 (24%) in 14 with one, which missed. Its 16 rates of abstraction are off threefold on average, which passed. Its 12 other rates are off twentyfold, and their changes between like cases by 106%, which missed. The worst are its only two of transition metals: Ti(NMe2)4 with NH3 is ten million times too slow, for no known reason, and Fe(CO)4 with H2, which changes spin, 20,000 times too fast. Its 20 activation energies are off by 7 kJ/mol (42%), which missed. In that order CCSD(T), which lacks that Ti case, is off by 6%, 16%, elevenfold, eightfold and 21%. Four more cases have no calculated rate. Nearly all the rates are of silanes and germanes, and none is of Mo, W, Ru, Rh or Ir, nor of an exchange between centres, a silylation, an addition to an oxo or a transfer of O.", "In 47 random cases with a rate, most of them small, a separate search from other random starts gave one over ten times higher in 1 (2%), by 300,000 times, and over ten times lower in 2.", "DFT refines only the potential's lowest saddle for a stage, unless that fails. "], "molecules": {"CrO2Cl2": {"spin": "singlet", "charges_e": ["Cr +0.70"], "dipole_D": 0.34, "symmetry_number": 2}, "CH3OH": {"spin": "singlet", "reacting_bonds": ["H–O 0.96 Å, order 0.98"], "dipole_D": 1.78, "symmetry_number": 1}, "CrO(CH3O)(OH)Cl2": {"spin": "singlet", "reacting_bonds": ["Cr–O 1.71 Å, order 1.24", "H–O 0.97 Å, order 0.92"], "charges_e": ["Cr +0.71"], "dipole_D": 3.8, "symmetry_number": 1}}, "the_parted_bond_in_the_product": "H–O 3.32 Å, order 0.00", "reaction_enthalpy_at_298_K_kJ_mol": {"ωB97M-V": 51.7, "PW6B95-D3(BJ)": 45.3, "PBE0-D3(BJ)": 43.1, "r²SCAN-D4": 24.1, "CCSD(T)": 54.0, "range": "29.9 kJ/mol, 69% of their mean size", "signs": "agree"}, "of_which_zero_point_kJ_mol": 4.2, "reaction_entropy_at_298_K_J_mol_K": -161.7, "ωB97M-V_reaction_free_energy_at_1_bar_kJ_mol": {"100 °C": 112.4, "200 °C": 128.8, "300 °C": 145.0, "400 °C": 161.0}, "paths": [{"whole_spin": "singlet", "tries": 192, "path": "The lowest found. A lower one may exist.", "stages": [{"saddle_between": "the reactants' complex and the product, by descents in DFT", "imaginary_mode_cm-1": "1155i", "enthalpy_over_the_free_reactants_at_298_K_kJ_mol": {"ωB97M-V": 134.1, "PW6B95-D3(BJ)": 123.1, "PBE0-D3(BJ)": 118.0, "r²SCAN-D4": 95.6, "CCSD(T)": 137.1, "range": "41.5 kJ/mol, 34% of their mean size", "signs": "agree"}, "of_which_zero_point_kJ_mol": -5.7, "entropy_at_298_K_J_mol_K": -166.9, "parting": ["H–O 1.30 Å, order 0.31"], "forming": ["Cr–O 1.99 Å, order 0.71", "H–O 1.12 Å, order 0.59"], "charge_on_the_first_reactants_atoms_e": -0.03, "structure_Å": "Cr 0.00 0.00 0.00; Cl 0.15 1.04 1.85; Cl 2.13 0.21 -0.42; O -1.55 0.45 -0.42; O -0.08 -1.47 0.35; C 0.81 0.72 -2.98; H 1.56 -0.06 -3.16; H 0.21 0.86 -3.89; H 1.32 1.66 -2.72; O -0.10 0.32 -1.97; H -1.24 0.70 -1.46"}]}], "rates": {"°C": [100, 200, 300, 400], "log10_rate_constant_cm3_per_molecule_and_s": {"ωB97M-V": [-33.5, -29.6, -26.9, -25.0], "PW6B95-D3(BJ)": [-32.0, -28.4, -25.9, -24.2], "PBE0-D3(BJ)": [-31.3, -27.8, -25.5, -23.8], "r²SCAN-D4": [-28.1, -25.3, -23.4, -22.1], "CCSD(T)": [-33.9, -29.9, -27.2, -25.3], "range": [5.8, 4.6, 3.8, 3.2]}, "ωB97M-V_log10_chance_per_collision": [-24.2, -20.3, -17.7, -15.8], "ωB97M-V_limited_at_300_°C_by": "a saddle", "ωB97M-V_tunnelling_factor_at_the_highest_saddle": [2.7, 1.8, 1.5, 1.3]}, "doubts": ["A single product has to lose its energy in collisions, so at a reactor's low pressure the rate can be far lower, or the product may fall apart in another way."], "run_times": ["search over shapes, conformers and spins, with the learned potential OrbMol-v2, 3 runs (5 to 11 atoms): 12 to 55 s each on 4 vCPUs (AMD EPYC).", "ωB97X-D3(BJ) relaxations and vibrations, and single points in four functionals, in PySCF, 4 runs (5 to 11 atoms): 191 to 1,545 s each on 8 vCPUs (AMD EPYC, Intel Xeon).", "ωB97X-D3(BJ) relaxations and vibrations, and single points in four functionals, in PySCF (6 atoms): 31 s on 4 vCPUs (AMD EPYC).", "search for a reaction's path, with the learned potential OrbMol-v2, 2 runs (11 atoms): 200 to 319 s each on 16 vCPUs (AMD EPYC).", "ωB97X-D3(BJ) saddle search and vibrations, and single points in four functionals, in PySCF (11 atoms): 2,202 s on 8 vCPUs (Intel Xeon).", "CCSD(T) in a triple-zeta basis, and MP2 in that and a quadruple-zeta one, in PySCF, 2 runs (11 atoms): 2,809 to 3,050 s each on 16 vCPUs (AMD EPYC).", "CCSD(T) in a triple-zeta basis, and MP2 in that and a quadruple-zeta one, in PySCF (5 atoms): 278 s on 8 vCPUs (AMD EPYC).", "CCSD(T) in a triple-zeta basis, and MP2 in that and a quadruple-zeta one, in PySCF (6 atoms): 21 s on 4 vCPUs (AMD EPYC)."]}